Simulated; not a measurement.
{"formula": "Ba5Ga3", "space_group": "I4/mcm", "property": "orbital make-up of the electronic states", "method": {"name": "r²SCAN, with Löwdin's projections of the states", "program": "our DFT code", "known_error": "In our tests on 61 crystals, our DFT code and VASP agreed within 0.05 eV on a centre and 1 point on a share nine times in ten, but another choice of orbitals often changes a share by 10 to 60% of itself, and typically moves a centre by 0.1 eV, or by 0.3 for an early metal's d and 0.7 for a metal's p."}, "notes": ["Our DFT code projects the states on free atoms' orbitals, made orthogonal by Löwdin's method, and our own script averages over energy, so counts and shares are approximate.", "A shell's centre is the mean energy of the middle 80% of its filled states, over all its element's atoms, and its marks are the means around their 10% and 90% points. Its count includes its share of the bonds, so a formally empty shell has one too.", "Energies are from the Fermi level, and states are counted down to −17 eV. A shell may have gaps between its marks, so its centre is a mean and needn't be a level. Weight in a distant band can pull a mark far out, and the centre too.", "Densities of states are of both spins, and are converged to about 5%, except beside narrow peaks and in dips. Those at the Fermi level are averaged over about 0.1 eV, so beside a steep edge they take in its tail.", "The rest of the states lies in shells that aren't named, such as most elements' outer s, or in no orbital, as between the atoms. Most metals' empty p shells aren't projected on, so their neighbours' counts and shares take in part of that weight.", "The empty d shell of Ba is projected on for the shares, and not for the counts.", "The d shell of Ba is wide enough to take in part of the neighbours' states, so its weight at the Fermi level can be too high.", "These states are calculated without spin–orbit coupling, which would split Ba 5p."], "caution": "The crystal's structure or ground state is in some doubt; see the notes after the results.", "values": {"filled_shells": {"Ba 5p": {"electrons_per_atom": 6.0, "centre_eV": -14.29, "lower_mark_eV": -14.7, "upper_mark_eV": -14.0}, "Ga 4s": {"electrons_per_atom": 1.6, "centre_eV": -5.49, "lower_mark_eV": -6.9, "upper_mark_eV": -3.7}, "Ga 4p": {"electrons_per_atom": 3.1, "centre_eV": -0.92, "lower_mark_eV": -4.4, "upper_mark_eV": -0.2}}, "states_at_the_fermi_level_per_eV_per_atom": 0.99, "mean_states_per_eV_per_atom_in_ranges_from_the_fermi_level": {"−1.5 to 0 eV": 0.92, "−0.3 to 0 eV": 0.95, "0 to 0.3 eV": 0.98, "0 to 1.5 eV": 1.06}, "shares_at_the_fermi_level_percent": {"Ba 5d": 51, "Ga 4p": 40, "the rest": 8}, "states_at_the_fermi_level_per_eV_per_atom_of_its_element": {"Ba 5d": 0.81, "Ga 4s": 0.013, "Ga 4p": 1.07}}, "structure": {"cell": {"a": 8.66, "c": 17.319}, "sites": [["Ba", "4c", 0, 0, 0], ["Ba", "16l", 0.1846, 0.6846, 0.1446], ["Ga", "4a", 0, 0, 0.25], ["Ga", "8h", 0.4001, 0.9001, 0]], "relaxed_in": "r²SCAN", "starting_structure": "a guess, made by putting other elements into another crystal's structure, and relaxing or resizing it with learned potentials"}, "ground_state": {"method": "r²SCAN", "program": "our DFT code", "energy_above_hull_meV_per_atom": 24, "magnetic_order": "ferromagnetic"}, "notes_on_the_results": {"notes": ["Within 1.5 eV of the Fermi level the density of states, per eV and atom and averaged over about 0.1 eV, is highest (1.51) at +1.30 eV. Within 1.5 eV of the Fermi level it is lowest (0.54) at −1.10 eV.", "The remaining notes are on the crystal's structure and ground state.", "DFT often gives a metal weak moments that the real one lacks, so this one's may not be real."]}, "run_times": {"this_property": ["Our DFT code, r²SCAN single point with density of states, 2 runs (16 atoms, 5×5×5 k-mesh, 9×9×9 k-mesh for the density of states, spin-polarised): 2.4 to 2.6 min each on 16 vCPUs (AMD EPYC).", "Of these, the runs added for the analysis of the shells (methods run: r²SCAN) used 39 vCPU-minutes.", "Of these, the runs added for the analysis of the Fermi level (methods run: r²SCAN) used 41 vCPU-minutes.", "A calculation may also rest on runs that weren't added for it."]}}